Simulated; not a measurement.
{"formula": "Y5O4(SeO3)2Cl3", "space_group": "C2/m", "property": "Bader charges", "method": {"name": "r²SCAN, with Bader's analysis of the density", "program": "our DFT code", "known_error": "In our tests on over 100 crystals, our DFT code's and VASP's mean charges of an element differed by 0.01 e in the median, and by about 0.3 e at most, in perchlorates, where our DFT code's match a calculation with all the electrons."}, "notes": ["Sites are numbered by element in the order of the structure's list, and are given only where an element's atoms differ by 0.05 e or more.", "A Bader charge is not an oxidation state: in a salt it's usually smaller, and in an alloy it also counts how the atoms share the space.", "Our own script averages the atoms' charges, and gives any maximum of the density on a bond between two like atoms of a non-metal or metalloid to those atoms.", "The remaining notes are on the crystal's structure and ground state.", "The gap in r²SCAN is typically 20 to 30% too narrow, by our tests."], "structure": {"cell": {"a": 12.089, "b": 5.452, "c": 9.798, "beta": 90.8}, "sites": [["Y", "2a", 0, 0, 0], ["Y", "4i", 0.2868, 0, 0.8971], ["Y", "4i", 0.4029, 0, 0.2341], ["Se", "4i", 0.0939, 0, 0.317], ["Cl", "2d", 0, 0.5, 0.5], ["Cl", "4i", 0.1637, 0, 0.6509], ["O", "4i", 0.2285, 0, 0.2885], ["O", "8j", 0.0584, 0.2376, 0.205], ["O", "8j", 0.1435, 0.2544, 0.9407]], "relaxed_in": "r²SCAN", "starting_structure": "a guess, made by putting other elements into another crystal's structure, and relaxing or resizing it with learned potentials"}, "values": {"mean_charges_e": {"Y": 2.26, "Se": 2.14, "Cl": -0.78, "O": -1.32}, "charges_of_unlike_sites_e": {"O1": -1.23, "O2": -1.27, "O3": -1.43}, "mean_basin_volumes_Å3": {"Y": 12.7, "Se": 14.6, "Cl": 30.3, "O": 13.9}}, "ground_state": {"method": "r²SCAN", "program": "our DFT code", "energy_above_hull_meV_per_atom": 5, "magnetic_order": "none"}, "run_times": {"this_property": ["Our DFT code, r²SCAN single point with Bader charges (20 atoms, 108 k-points): 13 s on 16 vCPUs (Intel Xeon)."]}}